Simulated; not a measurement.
{"formula": "Sr2PdSn2O8", "space_group": "C2/m", "property": "elastic stiffness", "method": {"name": "r²SCAN, from the stresses under strains of about 1% with the atoms relaxed, at 0 K", "program": "dft", "known_error": "In our tests of r²SCAN on semiconductors and insulators without moments, the bulk modulus was typically 6% from the measured one (167 crystals), and the shear modulus 4%, mostly too high (57)."}, "notes": ["The constants are the independent ones, in Voigt's notation, with x along a and y in the plane of a and b.", "The first three moduli are a polycrystal's, as Hill's means of Reuss's and Voigt's bounds, and they give the sound speeds and the Debye temperature. The hydrostatic bulk modulus is a single crystal's, in the limit of zero pressure. The minimum conductivity is Cahill's estimate of what vibrations alone would carry in the same solid fully disordered, at high temperature, and isn't the crystal's.", "An elastically stable crystal can still have unstable vibrations.", "The values leave out spin–orbit coupling.", "The remaining notes are on the crystal's structure and ground state.", "The gap of an oxide of Zn, Cd, In or tetravalent Sn in r²SCAN is often half the real one."], "values": {"bulk_modulus_GPa": 113, "shear_modulus_GPa": 45.1, "young_modulus_GPa": 119, "poisson_ratio": 0.32, "elastically_stable": true, "elastic_constants_GPa": {"C11": 158, "C12": 67.8, "C13": 76.9, "C22": 218, "C23": 98.7, "C33": 176, "C44": 62.6, "C55": 50.3, "C66": 25.1, "C15": 0.1, "C25": -9.1, "C35": -18.8, "C46": -5.1}, "density_g_per_cm3": 5.7, "hydrostatic_bulk_modulus_GPa": 111, "bulk_modulus_bounds_GPa": [111, 115], "shear_modulus_bounds_GPa": [41.9, 48.2], "universal_anisotropy_index": 0.79, "bulk_over_shear_modulus": 2.51, "young_moduli_along_x_y_z_GPa": [119, 158, 111], "linear_compressibilities_along_x_y_z_per_TPa": [4.03, 2.07, 2.91], "longitudinal_sound_speed_km_per_s": 5.51, "transverse_sound_speed_km_per_s": 2.81, "mean_sound_speed_km_per_s": 3.15, "debye_temperature_K": 385, "minimum_lattice_thermal_conductivity_W_per_m_K": 1.0}, "structure": {"cell": {"a": 11.816, "b": 6.421, "c": 5.283, "beta": 109.82}, "sites": [["Sr", "4i", 0.2807, 0, 0.8412], ["Pd", "2a", 0, 0, 0], ["Sn", "4h", 0, 0.2597, 0.5], ["O", "4i", 0.0944, 0, 0.3967], ["O", "4i", 0.3891, 0, 0.5224], ["O", "8j", 0.1002, 0.2134, 0.8951]], "relaxed_in": "r²SCAN", "starting_structure": "a guess, made by putting other elements into another crystal's structure, and relaxing or resizing it with learned potentials"}, "ground_state": {"method": "r²SCAN", "program": "dft", "energy_above_hull_meV_per_atom": 0, "magnetic_order": "none"}, "run_times": {"this_property": ["r²SCAN relaxation in a fixed cell for the elastic constants, 9 runs (13 atoms, 120 k-points): from 8 s (2 steps) to 24 s (5 steps) on 16 vCPUs (AMD EPYC), summing to 2.4 min."]}}